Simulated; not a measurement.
{"formula": "Fe8RhS8", "space_group": "Fmmm", "property": "orbital make-up of the electronic states", "method": {"name": "r²SCAN, with Löwdin's projections of the states", "program": "our DFT code", "known_error": "In our tests on 61 crystals, our DFT code and VASP agreed within 0.05 eV on a centre and 1 point on a share nine times in ten, but another choice of orbitals often changes a share by 10 to 60% of itself, and typically moves a centre by 0.1 eV, or by 0.3 for an early metal's d and 0.7 for a metal's p."}, "notes": ["Our DFT code projects the states on free atoms' orbitals, made orthogonal by Löwdin's method, and our own script averages over energy, so counts and shares are approximate.", "A shell's centre is the mean energy of the middle 80% of its filled states, over all its element's atoms, and its marks are the means around their 10% and 90% points. Its count includes its share of the bonds, so a formally empty shell has one too.", "Energies are from the Fermi level, and states are counted down to −12 eV, or −17 for S 3p. A shell may have gaps between its marks, so its centre is a mean and needn't be a level. Weight in a distant band can pull a mark far out, and the centre too.", "Densities of states are of both spins, and are converged to about 5%, except beside narrow peaks and in dips. Those at the Fermi level are averaged over about 0.1 eV, so beside a steep edge they take in its tail.", "The rest of the states lies in shells that aren't named, such as most elements' outer s, or in no orbital, as between the atoms. Most metals' empty p shells aren't projected on, so their neighbours' counts and shares take in part of that weight.", "The remaining notes are on the crystal's structure and ground state.", "r²SCAN can give a metal moments that are too large, or that the real one lacks, and can choose the wrong order."], "structure": {"cell": {"a": 10.208, "b": 10.332, "c": 10.651}, "sites": [["Fe", "32p", 0.1231, 0.1208, 0.3722], ["Rh", "4a", 0, 0, 0], ["S", "8f", 0.25, 0.25, 0.25], ["S", "8g", 0.2408, 0, 0], ["S", "8h", 0, 0.245, 0], ["S", "8i", 0, 0, 0.2271]], "relaxed_in": "r²SCAN", "starting_structure": "a guess, made by putting other elements into another crystal's structure, and relaxing or resizing it with learned potentials"}, "values": {"filled_shells": {"Fe 3d": {"electrons_per_atom": 6.6, "centre_eV": -3.48, "lower_mark_eV": -5.9, "upper_mark_eV": -1.2}, "Rh 4d": {"electrons_per_atom": 8.1, "centre_eV": -2.52, "lower_mark_eV": -6.0, "upper_mark_eV": -0.8}, "S 3p": {"electrons_per_atom": 4.8, "centre_eV": -5.0, "lower_mark_eV": -6.8, "upper_mark_eV": -2.0}}, "states_at_the_fermi_level_per_eV_per_atom": 0.27, "mean_states_per_eV_per_atom_in_ranges_from_the_fermi_level": {"−1.5 to 0 eV": 0.5, "−0.3 to 0 eV": 0.24, "0 to 0.3 eV": 0.57, "0 to 1.5 eV": 0.88}, "shares_at_the_fermi_level_percent": {"Fe 3d": 63, "Rh 4d": 16, "S 3p": 11, "the rest": 11}, "states_at_the_fermi_level_per_eV_per_atom_of_its_element": {"Fe 3d": 0.36, "Rh 4d": 0.74, "S 3p": 0.062}}, "ground_state": {"method": "r²SCAN", "program": "our DFT code", "energy_above_hull_meV_per_atom": 24, "magnetic_order": "antiferromagnetic"}, "notes_on_the_results": {"notes": ["Within 1.5 eV of the Fermi level the density of states, per eV and atom and averaged over about 0.1 eV, is highest (1.40) at +1.40 eV. Within 1.5 eV of the Fermi level it is lowest (0.25) at −0.20 eV.", "The remaining notes are on the crystal's structure and ground state.", "The crystal's relaxation began in space group Fm-3m with 17 atoms in the primitive cell, and didn't keep that symmetry."]}, "run_times": {"this_property": ["Our DFT code, r²SCAN single point with density of states (34 atoms, 100 k-points, 567-point k-mesh for the density of states, spin-polarised): 8.0 min on 16 vCPUs (Intel Xeon)."]}}